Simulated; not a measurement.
{"series": "Selective deposition: each precursor on a layer of SiMe₃(NMe₂) [(dimethylamino)trimethylsilane] on amorphous HfO₂ with 6.7 OH per nm²", "what_changes": "the precursor", "about": "These values are gathered from the members' own records, and the series may have further members that aren't given here. A pair of members is compared in the methods that have both. The methods disagree on it if two put it in opposite orders, each by more than any stated margin, and it's otherwise too close to tell if one is within that margin. Signs are counted likewise. A percentage is null where the mean size is within the margin. Agreement between methods doesn't show that they're right.", "quantities": [{"quantity": "the whole precursor's adsorption energy on the full layer, in eV", "methods_and_checks": ["Plane-wave PAW DFT on slabs in the DFT code. Learned potentials proposed the structures, r²SCAN+rVV10 converged them, and any other method is a single point on those. Energies have no zero-point terms. Each member has the fastest of its searched reactions, by transition-state theory at 250 °C and 10 Pa, so the sort can change along the series. A product can fall back until its by-product leaves, or until a further step uses it up, which is assumed to take a second. An H atom that splits off an arriving molecule on a metal is assumed not to return. The layer is one packing in a small periodic cell, on an ideal slab, and a missing molecule repeats in every cell. A real layer has a range of gaps, and boundaries and dirt, and can spread aside to make room. A co-reactant can also change it, as by hydrolysing a silane's remaining ligands. So these numbers don't say whether a real film grows. No barrier in a layer has been checked against a measurement. Forty cases on layers were searched again, from another seed and with twice the effort. In r²SCAN+rVV10, 76 bound states moved by 0.06 eV on average (5% of the binding), and three were lower by 0.2 to 0.9 eV. 126 reactions' tops moved by 0.15 eV (13% of their mean distance from the gas's level): 12 were lower by 0.2 to 1.3 eV, and 14 higher by 0.2 to 1.0. So the fastest rate at 250 °C moved over a hundredfold on 17 of 75 faces. Both searches share their potentials and their rules for sites, and can miss the same path. These are calculated steps on ideal slabs, and no forecast of whether or where a film grows, even where the methods agree. A rule that we built on such steps called 22 of 50 published cases of selective deposition rightly (44%), where always saying “no selectivity” gets 25."], "members": [{"member": "GaMe₃ [trimethylgallium]", "r²SCAN+rVV10": -0.8, "rev-vdW-DF2": -0.41, "optB88-vdW": -0.7, "HSE06-D3(BJ)": -0.86, "ωB97M-V": -0.91}, {"member": "Hf(MeCp)₂Me(OMe) [methoxo(methyl)bis(methylcyclopentadienyl)hafnium]", "r²SCAN+rVV10": -0.82, "rev-vdW-DF2": -0.67, "optB88-vdW": -1.09, "HSE06-D3(BJ)": -0.93, "ωB97M-V": -1.02}, {"member": "Hf(MeCp)₂Me₂ [dimethylbis(methylcyclopentadienyl)hafnium]", "r²SCAN+rVV10": -0.75, "rev-vdW-DF2": -0.66, "optB88-vdW": -1.02, "HSE06-D3(BJ)": -0.9, "ωB97M-V": -0.89}, {"member": "Hf(NEtMe)₄ [tetrakis(ethylmethylamido)hafnium]", "r²SCAN+rVV10": -0.97, "rev-vdW-DF2": -0.81, "optB88-vdW": -1.31, "HSE06-D3(BJ)": -1.08, "ωB97M-V": -1.13}, {"member": "Hf(NMe₂)₄ [tetrakis(dimethylamido)hafnium]", "r²SCAN+rVV10": -0.94, "rev-vdW-DF2": -0.76, "optB88-vdW": -1.22, "HSE06-D3(BJ)": -1.06, "ωB97M-V": -1.1}, {"member": "Hf(NO₃)₄ [tetrakis(nitrato)hafnium]", "note": "It binds more strongly beyond a barrier to its entry.", "r²SCAN+rVV10": -0.67, "rev-vdW-DF2": -0.56, "optB88-vdW": -0.86, "HSE06-D3(BJ)": -0.69}, {"member": "Hf(OiPr)₄ [tetraisopropoxohafnium]", "r²SCAN+rVV10": -1.06, "rev-vdW-DF2": -0.88, "optB88-vdW": -1.46, "HSE06-D3(BJ)": -1.18, "ωB97M-V": -1.24}, {"member": "Hf(OtBu)₄ [tetrakis(tert-butoxo)hafnium]", "r²SCAN+rVV10": -0.98, "rev-vdW-DF2": -0.83, "optB88-vdW": -1.4, "HSE06-D3(BJ)": -1.09, "ωB97M-V": -1.14}, {"member": "HfCl₄ [hafnium tetrachloride]", "r²SCAN+rVV10": -1.27, "rev-vdW-DF2": -0.8, "optB88-vdW": -1.13, "HSE06-D3(BJ)": -1.51, "ωB97M-V": -1.58}, {"member": "HfCp(NMe₂)₃ [(cyclopentadienyl)tris(dimethylamido)hafnium]", "r²SCAN+rVV10": -0.86, "rev-vdW-DF2": -0.72, "optB88-vdW": -1.15, "HSE06-D3(BJ)": -0.96, "ωB97M-V": -1.02}, {"member": "HfCp(OMe)₃ [(cyclopentadienyl)trimethoxohafnium]", "r²SCAN+rVV10": -0.9, "rev-vdW-DF2": -0.73, "optB88-vdW": -1.16, "HSE06-D3(BJ)": -0.99, "ωB97M-V": -1.02}, {"member": "HfCpCl₃ [trichloro(cyclopentadienyl)hafnium]", "r²SCAN+rVV10": -0.76, "rev-vdW-DF2": -0.63, "optB88-vdW": -0.93, "HSE06-D3(BJ)": -0.94, "ωB97M-V": -0.88}, {"member": "HfCp₂Cl₂ [dichlorobis(cyclopentadienyl)hafnium]", "r²SCAN+rVV10": -0.79, "rev-vdW-DF2": -0.66, "optB88-vdW": -1.04, "HSE06-D3(BJ)": -0.95, "ωB97M-V": -0.95}, {"member": "HfCp₂Me₂ [bis(cyclopentadienyl)dimethylhafnium]", "r²SCAN+rVV10": -0.76, "rev-vdW-DF2": -0.65, "optB88-vdW": -1.01, "HSE06-D3(BJ)": -0.87, "ωB97M-V": -0.89}, {"member": "HfI₄ [hafnium tetraiodide]", "r²SCAN+rVV10": -0.94, "rev-vdW-DF2": -0.54, "optB88-vdW": -0.92, "HSE06-D3(BJ)": -1.57, "ωB97M-V": -1.46}, {"member": "InCp [(cyclopentadienyl)indium]", "r²SCAN+rVV10": -0.67, "rev-vdW-DF2": -0.54, "optB88-vdW": -0.81, "HSE06-D3(BJ)": -0.75, "ωB97M-V": -0.77}, {"member": "InMe₃ [trimethylindium]", "r²SCAN+rVV10": -0.76, "rev-vdW-DF2": -0.34, "optB88-vdW": -0.65, "HSE06-D3(BJ)": -0.83, "ωB97M-V": -0.89}, {"member": "LaCp₃ [tris(cyclopentadienyl)lanthanum]", "r²SCAN+rVV10": -1.13, "rev-vdW-DF2": -0.94, "optB88-vdW": -1.37, "HSE06-D3(BJ)": -1.24, "ωB97M-V": -1.3}, {"member": "MoO₂Cl₂ [dichlorodioxomolybdenum]", "r²SCAN+rVV10": -1.19, "rev-vdW-DF2": -0.83, "optB88-vdW": -1.09, "HSE06-D3(BJ)": -1.43}, {"member": "Ru(EtCp)₂ [bis(ethylcyclopentadienyl)ruthenium]", "r²SCAN+rVV10": -0.89, "rev-vdW-DF2": -0.78, "optB88-vdW": -1.16, "HSE06-D3(BJ)": -1.01, "ωB97M-V": -1.04}, {"member": "Ru(tmm)(CO)₃ [tricarbonyl(trimethylenemethane)ruthenium]", "r²SCAN+rVV10": -0.72, "rev-vdW-DF2": -0.56, "optB88-vdW": -0.9, "HSE06-D3(BJ)": -0.77, "ωB97M-V": -0.82}, {"member": "Y(MeCp)₃ [tris(methylcyclopentadienyl)yttrium]", "r²SCAN+rVV10": -0.89, "rev-vdW-DF2": -0.75, "optB88-vdW": -1.22, "HSE06-D3(BJ)": -1.01, "ωB97M-V": -1.08}, {"member": "ZnEt₂ [diethylzinc]", "r²SCAN+rVV10": -0.65, "rev-vdW-DF2": -0.46, "optB88-vdW": -0.71, "HSE06-D3(BJ)": -0.66, "ωB97M-V": -0.68}, {"member": "ZrCl₄ [zirconium tetrachloride]", "r²SCAN+rVV10": -1.22, "rev-vdW-DF2": -0.78, "optB88-vdW": -1.12, "HSE06-D3(BJ)": -1.48, "ωB97M-V": -1.55}, {"member": "ZrCp(NMe₂)₃ [(cyclopentadienyl)tris(dimethylamido)zirconium]", "r²SCAN+rVV10": -0.78, "rev-vdW-DF2": -0.67, "optB88-vdW": -1.09, "HSE06-D3(BJ)": -0.9, "ωB97M-V": -0.92}]}, {"quantity": "the energy of the fastest reaction's top on the full layer, from the reactants, in eV", "methods_and_checks": ["Plane-wave PAW DFT on slabs in the DFT code. Learned potentials proposed the structures, r²SCAN+rVV10 converged them, and any other method is a single point on those. Energies have no zero-point terms. Each member has the fastest of its searched reactions, by transition-state theory at 250 °C and 10 Pa, so the sort can change along the series. A product can fall back until its by-product leaves, or until a further step uses it up, which is assumed to take a second. An H atom that splits off an arriving molecule on a metal is assumed not to return. The layer is one packing in a small periodic cell, on an ideal slab, and a missing molecule repeats in every cell. A real layer has a range of gaps, and boundaries and dirt, and can spread aside to make room. A co-reactant can also change it, as by hydrolysing a silane's remaining ligands. So these numbers don't say whether a real film grows. No barrier in a layer has been checked against a measurement. Forty cases on layers were searched again, from another seed and with twice the effort. In r²SCAN+rVV10, 76 bound states moved by 0.06 eV on average (5% of the binding), and three were lower by 0.2 to 0.9 eV. 126 reactions' tops moved by 0.15 eV (13% of their mean distance from the gas's level): 12 were lower by 0.2 to 1.3 eV, and 14 higher by 0.2 to 1.0. So the fastest rate at 250 °C moved over a hundredfold on 17 of 75 faces. Both searches share their potentials and their rules for sites, and can miss the same path. These are calculated steps on ideal slabs, and no forecast of whether or where a film grows, even where the methods agree. A rule that we built on such steps called 22 of 50 published cases of selective deposition rightly (44%), where always saying “no selectivity” gets 25."], "members": [{"member": "GaMe₃ [trimethylgallium]", "note": "O–H* + GaMe₃ → O–GaMe₂* + CH₄.", "r²SCAN+rVV10": -0.2, "rev-vdW-DF2": 0.11, "optB88-vdW": -0.15, "HSE06-D3(BJ)": -0.19, "ωB97M-V": -0.11}, {"member": "Hf(MeCp)₂Me(OMe) [methoxo(methyl)bis(methylcyclopentadienyl)hafnium]", "note": "O–H* + Hf(MeCp)₂Me(OMe) → O–Hf(MeCp)₂Me* + MeOH. Somewhere on its path other bonds changed too, or an inhibitor was pushed up.", "r²SCAN+rVV10": 1.5, "rev-vdW-DF2": 1.62, "optB88-vdW": 1.13, "HSE06-D3(BJ)": 1.43, "ωB97M-V": 1.39}, {"member": "Hf(MeCp)₂Me₂ [dimethylbis(methylcyclopentadienyl)hafnium]", "note": "O–H* + Hf(MeCp)₂Me₂ → O–Hf(MeCp)₂Me* + CH₄. Somewhere on its path other bonds changed too, or an inhibitor was pushed up.", "optB88-vdW": 1.23, "HSE06-D3(BJ)": 1.59}, {"member": "Hf(NEtMe)₄ [tetrakis(ethylmethylamido)hafnium]", "note": "O–H* + Hf(NEtMe)₄ → O–Hf(NEtMe)₃* + HNEtMe. Its top is a constrained structure, and no saddle. Somewhere on its path other bonds changed too, or an inhibitor was pushed up.", "r²SCAN+rVV10": 0.68, "rev-vdW-DF2": 0.79, "optB88-vdW": 0.24, "HSE06-D3(BJ)": 0.6, "ωB97M-V": 0.58}, {"member": "Hf(NMe₂)₄ [tetrakis(dimethylamido)hafnium]", "note": "Hf(NMe₂)₄ → HfC₈H₂₄N₄(H)*, with what it took from the face in brackets. Its product has a HfC₈H₂₅N₄ with no bond to the face or the layer. Whether that would stay wasn't calculated.", "r²SCAN+rVV10": -0.57, "rev-vdW-DF2": -0.31, "optB88-vdW": -0.78, "HSE06-D3(BJ)": -0.55, "ωB97M-V": -0.6}, {"member": "Hf(NO₃)₄ [tetrakis(nitrato)hafnium]", "note": "O–H* + Hf(NO₃)₄ → O–Hf(NO₃)₃* + HNO₃. Its top is a constrained structure, and no saddle.", "r²SCAN+rVV10": 0.2, "rev-vdW-DF2": 0.68, "optB88-vdW": 0.17, "HSE06-D3(BJ)": 0.51}, {"member": "Hf(OiPr)₄ [tetraisopropoxohafnium]", "note": "O–H* + Hf(OiPr)₄ → O–Hf(OiPr)₃* + iPrOH. Its top is a constrained structure, and no saddle. Somewhere on its path other bonds changed too, or an inhibitor was pushed up.", "r²SCAN+rVV10": 0.27, "rev-vdW-DF2": 0.34, "optB88-vdW": -0.25, "HSE06-D3(BJ)": 0.18, "ωB97M-V": 0.15}, {"member": "Hf(OtBu)₄ [tetrakis(tert-butoxo)hafnium]", "note": "O–H* + Hf(OtBu)₄ → O–Hf(OtBu)₃* + tBuOH. Somewhere on its path other bonds changed too, or an inhibitor was pushed up.", "r²SCAN+rVV10": 0.51, "rev-vdW-DF2": 0.75, "optB88-vdW": 0.02, "HSE06-D3(BJ)": 0.54, "ωB97M-V": 0.34}, {"member": "HfCl₄ [hafnium tetrachloride]", "note": "O–H* + HfCl₄ → O–HfCl₃* + HCl.", "rev-vdW-DF2": 0.07, "optB88-vdW": -0.25, "HSE06-D3(BJ)": -0.48, "ωB97M-V": -0.5}, {"member": "HfCp(NMe₂)₃ [(cyclopentadienyl)tris(dimethylamido)hafnium]", "note": "O–H* + HfCp(NMe₂)₃ → O–Hf(C₅H₅)(NMe₂)₂* + HNMe₂. Somewhere on its path other bonds changed too, or an inhibitor was pushed up.", "r²SCAN+rVV10": 1.21, "rev-vdW-DF2": 1.43, "optB88-vdW": 0.91, "HSE06-D3(BJ)": 1.21, "ωB97M-V": 1.06}, {"member": "HfCp(OMe)₃ [(cyclopentadienyl)trimethoxohafnium]", "note": "O–H* + HfCp(OMe)₃ → O–Hf(C₅H₅)(OMe)₂* + MeOH.", "r²SCAN+rVV10": 0.12, "rev-vdW-DF2": 0.49, "optB88-vdW": 0.01, "HSE06-D3(BJ)": 0.13, "ωB97M-V": -0.03}, {"member": "HfCpCl₃ [trichloro(cyclopentadienyl)hafnium]", "note": "O–H* + HfCpCl₃ → O–Hf(C₅H₅)Cl₂* + HCl. Its top is a constrained structure, and no saddle.", "r²SCAN+rVV10": 0.73, "rev-vdW-DF2": 0.96, "optB88-vdW": 0.57, "HSE06-D3(BJ)": 0.65, "ωB97M-V": 0.52}, {"member": "HfCp₂Cl₂ [dichlorobis(cyclopentadienyl)hafnium]", "note": "O–H* + HfCp₂Cl₂ → O–Hf(C₅H₅)₂Cl* + HCl. Somewhere on its path other bonds changed too, or an inhibitor was pushed up.", "r²SCAN+rVV10": 1.19, "rev-vdW-DF2": 1.29, "optB88-vdW": 0.84, "HSE06-D3(BJ)": 1.02, "ωB97M-V": 1.01}, {"member": "HfCp₂Me₂ [bis(cyclopentadienyl)dimethylhafnium]", "note": "O–H* + HfCp₂Me₂ → O–Hf(C₅H₅)₂Me* + CH₄. Somewhere on its path other bonds changed too, or an inhibitor was pushed up.", "r²SCAN+rVV10": 1.41, "rev-vdW-DF2": 1.55, "optB88-vdW": 1.12, "HSE06-D3(BJ)": 1.35, "ωB97M-V": 1.38}, {"member": "HfI₄ [hafnium tetraiodide]", "note": "O–H* + HfI₄ → O–HfI₃* + HI.", "r²SCAN+rVV10": 0.51, "rev-vdW-DF2": 0.85, "optB88-vdW": 0.53, "HSE06-D3(BJ)": -0.13, "ωB97M-V": 0.02}, {"member": "InCp [(cyclopentadienyl)indium]", "note": "O–H* + InCp → O–In* + CpH.", "r²SCAN+rVV10": 0.56, "rev-vdW-DF2": 0.64, "optB88-vdW": 0.32, "HSE06-D3(BJ)": 0.41, "ωB97M-V": 0.65}, {"member": "InMe₃ [trimethylindium]", "note": "O–H* + InMe₃ → O–InMe₂* + CH₄.", "r²SCAN+rVV10": -0.24, "rev-vdW-DF2": 0.12, "optB88-vdW": -0.16, "HSE06-D3(BJ)": -0.21, "ωB97M-V": -0.17}, {"member": "LaCp₃ [tris(cyclopentadienyl)lanthanum]", "note": "O–H* + LaCp₃ → O–La(C₅H₅)₂* + CpH.", "r²SCAN+rVV10": 1.01, "rev-vdW-DF2": 1.26, "optB88-vdW": 0.74, "HSE06-D3(BJ)": 1.02, "ωB97M-V": 0.89}, {"member": "MoO₂Cl₂ [dichlorodioxomolybdenum]", "note": "O–H* + MoO₂Cl₂ → O–MoO₂Cl* + HCl. Somewhere on its path other bonds changed too, or an inhibitor was pushed up.", "r²SCAN+rVV10": -0.32, "rev-vdW-DF2": -0.01, "HSE06-D3(BJ)": -0.58}, {"member": "Ru(EtCp)₂ [bis(ethylcyclopentadienyl)ruthenium]", "note": "O–H* + Ru(EtCp)₂ → O–Ru(EtCp)* + EtCpH.", "r²SCAN+rVV10": 2.22, "rev-vdW-DF2": 2.46, "optB88-vdW": 1.94, "HSE06-D3(BJ)": 2.38, "ωB97M-V": 2.27}, {"member": "Ru(tmm)(CO)₃ [tricarbonyl(trimethylenemethane)ruthenium]", "note": "O–H* + Ru(tmm)(CO)₃ → O–Ru(CO)₃(tmm·H)*. Its top is a constrained structure, and no saddle.", "rev-vdW-DF2": 1.74, "optB88-vdW": 1.32, "HSE06-D3(BJ)": 1.52, "ωB97M-V": 1.52}, {"member": "Y(MeCp)₃ [tris(methylcyclopentadienyl)yttrium]", "note": "O–H* + Y(MeCp)₃ → O–Y(MeCp)₂* + MeCpH. Somewhere on its path other bonds changed too, or an inhibitor was pushed up.", "r²SCAN+rVV10": 1.69, "rev-vdW-DF2": 1.77, "optB88-vdW": 1.18, "HSE06-D3(BJ)": 1.7, "ωB97M-V": 1.62}, {"member": "ZnEt₂ [diethylzinc]", "note": "O–H* + ZnEt₂ → O–ZnEt* + C₂H₆.", "r²SCAN+rVV10": -0.1, "rev-vdW-DF2": 0.26, "optB88-vdW": -0.03, "HSE06-D3(BJ)": -0.09, "ωB97M-V": -0.03}, {"member": "ZrCl₄ [zirconium tetrachloride]", "note": "O–H* + ZrCl₄ → O–ZrCl₃* + HCl.", "r²SCAN+rVV10": -0.31, "rev-vdW-DF2": 0.03, "optB88-vdW": -0.3, "HSE06-D3(BJ)": -0.52, "ωB97M-V": -0.53}, {"member": "ZrCp(NMe₂)₃ [(cyclopentadienyl)tris(dimethylamido)zirconium]", "note": "O–H* + ZrCp(NMe₂)₃ → O–Zr(C₅H₅)(NMe₂)₂* + HNMe₂. Somewhere on its path other bonds changed too, or an inhibitor was pushed up.", "r²SCAN+rVV10": 1.21, "rev-vdW-DF2": 1.38, "optB88-vdW": 0.85, "HSE06-D3(BJ)": 1.22, "ωB97M-V": 1.1}]}, {"quantity": "the whole precursor's adsorption energy on the layer with one molecule missing, in eV", "methods_and_checks": ["Plane-wave PAW DFT on slabs in the DFT code. Learned potentials proposed the structures, r²SCAN+rVV10 converged them, and any other method is a single point on those. Energies have no zero-point terms. Each member has the fastest of its searched reactions, by transition-state theory at 250 °C and 10 Pa, so the sort can change along the series. A product can fall back until its by-product leaves, or until a further step uses it up, which is assumed to take a second. An H atom that splits off an arriving molecule on a metal is assumed not to return. The layer is one packing in a small periodic cell, on an ideal slab, and a missing molecule repeats in every cell. A real layer has a range of gaps, and boundaries and dirt, and can spread aside to make room. A co-reactant can also change it, as by hydrolysing a silane's remaining ligands. So these numbers don't say whether a real film grows. No barrier in a layer has been checked against a measurement. Forty cases on layers were searched again, from another seed and with twice the effort. In r²SCAN+rVV10, 76 bound states moved by 0.06 eV on average (5% of the binding), and three were lower by 0.2 to 0.9 eV. 126 reactions' tops moved by 0.15 eV (13% of their mean distance from the gas's level): 12 were lower by 0.2 to 1.3 eV, and 14 higher by 0.2 to 1.0. So the fastest rate at 250 °C moved over a hundredfold on 17 of 75 faces. Both searches share their potentials and their rules for sites, and can miss the same path. These are calculated steps on ideal slabs, and no forecast of whether or where a film grows, even where the methods agree. A rule that we built on such steps called 22 of 50 published cases of selective deposition rightly (44%), where always saying “no selectivity” gets 25."], "members": [{"member": "GaMe₃ [trimethylgallium]", "r²SCAN+rVV10": -1.1, "rev-vdW-DF2": -0.83, "optB88-vdW": -1.12, "HSE06-D3(BJ)": -1.16, "ωB97M-V": -1.13}, {"member": "Hf(MeCp)₂Me(OMe) [methoxo(methyl)bis(methylcyclopentadienyl)hafnium]", "r²SCAN+rVV10": -1.13, "rev-vdW-DF2": -0.95, "optB88-vdW": -1.42, "HSE06-D3(BJ)": -1.38, "ωB97M-V": -1.35}, {"member": "Hf(MeCp)₂Me₂ [dimethylbis(methylcyclopentadienyl)hafnium]", "r²SCAN+rVV10": -1.06, "rev-vdW-DF2": -0.89, "optB88-vdW": -1.33, "HSE06-D3(BJ)": -1.29, "ωB97M-V": -1.24}, {"member": "Hf(NEtMe)₄ [tetrakis(ethylmethylamido)hafnium]", "r²SCAN+rVV10": -1.21, "rev-vdW-DF2": -1.02, "optB88-vdW": -1.57, "HSE06-D3(BJ)": -1.41, "ωB97M-V": -1.4}, {"member": "Hf(NMe₂)₄ [tetrakis(dimethylamido)hafnium]", "r²SCAN+rVV10": -1.04, "rev-vdW-DF2": -0.9, "optB88-vdW": -1.33, "HSE06-D3(BJ)": -1.25, "ωB97M-V": -1.15}, {"member": "Hf(NO₃)₄ [tetrakis(nitrato)hafnium]", "r²SCAN+rVV10": -2.27, "rev-vdW-DF2": -1.65, "optB88-vdW": -2.14, "HSE06-D3(BJ)": -2.02, "ωB97M-V": -2.42}, {"member": "Hf(OiPr)₄ [tetraisopropoxohafnium]", "r²SCAN+rVV10": -1.24, "rev-vdW-DF2": -1.05, "optB88-vdW": -1.59, "HSE06-D3(BJ)": -1.42, "ωB97M-V": -1.38}, {"member": "Hf(OtBu)₄ [tetrakis(tert-butoxo)hafnium]", "r²SCAN+rVV10": -1.26, "rev-vdW-DF2": -1.1, "optB88-vdW": -1.69, "HSE06-D3(BJ)": -1.46, "ωB97M-V": -1.43}, {"member": "HfCl₄ [hafnium tetrachloride]", "r²SCAN+rVV10": -2.41, "rev-vdW-DF2": -2.06, "optB88-vdW": -2.37, "HSE06-D3(BJ)": -2.72, "ωB97M-V": -2.61}, {"member": "HfCp(NMe₂)₃ [(cyclopentadienyl)tris(dimethylamido)hafnium]", "r²SCAN+rVV10": -1.13, "rev-vdW-DF2": -0.96, "optB88-vdW": -1.4, "HSE06-D3(BJ)": -1.32, "ωB97M-V": -1.29}, {"member": "HfCp(OMe)₃ [(cyclopentadienyl)trimethoxohafnium]", "r²SCAN+rVV10": -1.62, "rev-vdW-DF2": -1.2, "optB88-vdW": -1.65, "ωB97M-V": -1.77}, {"member": "HfCpCl₃ [trichloro(cyclopentadienyl)hafnium]", "r²SCAN+rVV10": -1.28, "rev-vdW-DF2": -0.96, "optB88-vdW": -1.33, "HSE06-D3(BJ)": -1.51, "ωB97M-V": -1.53}, {"member": "HfCp₂Cl₂ [dichlorobis(cyclopentadienyl)hafnium]", "r²SCAN+rVV10": -1.06, "rev-vdW-DF2": -0.95, "optB88-vdW": -1.31, "HSE06-D3(BJ)": -1.33, "ωB97M-V": -1.24}, {"member": "HfCp₂Me₂ [bis(cyclopentadienyl)dimethylhafnium]", "r²SCAN+rVV10": -1.05, "rev-vdW-DF2": -0.87, "optB88-vdW": -1.28, "HSE06-D3(BJ)": -1.28, "ωB97M-V": -1.25}, {"member": "HfI₄ [hafnium tetraiodide]", "note": "It binds more strongly beyond a barrier to its entry.", "r²SCAN+rVV10": -1.38, "rev-vdW-DF2": -0.95, "optB88-vdW": -1.26, "HSE06-D3(BJ)": -1.97, "ωB97M-V": -1.86}, {"member": "InCp [(cyclopentadienyl)indium]", "r²SCAN+rVV10": -0.74, "rev-vdW-DF2": -0.61, "optB88-vdW": -0.87, "HSE06-D3(BJ)": -0.92, "ωB97M-V": -0.85}, {"member": "InMe₃ [trimethylindium]", "r²SCAN+rVV10": -1.25, "rev-vdW-DF2": -0.92, "optB88-vdW": -1.21, "HSE06-D3(BJ)": -1.36, "ωB97M-V": -1.32}, {"member": "LaCp₃ [tris(cyclopentadienyl)lanthanum]", "r²SCAN+rVV10": -1.28, "rev-vdW-DF2": -1.09, "optB88-vdW": -1.52, "HSE06-D3(BJ)": -1.51, "ωB97M-V": -1.47}, {"member": "MoO₂Cl₂ [dichlorodioxomolybdenum]", "r²SCAN+rVV10": -1.61, "rev-vdW-DF2": -1.21, "optB88-vdW": -1.47, "HSE06-D3(BJ)": -1.74}, {"member": "Ru(EtCp)₂ [bis(ethylcyclopentadienyl)ruthenium]", "r²SCAN+rVV10": -1.05, "rev-vdW-DF2": -0.91, "optB88-vdW": -1.31, "HSE06-D3(BJ)": -1.25, "ωB97M-V": -1.22}, {"member": "Ru(tmm)(CO)₃ [tricarbonyl(trimethylenemethane)ruthenium]", "r²SCAN+rVV10": -0.78, "rev-vdW-DF2": -0.66, "optB88-vdW": -0.97, "HSE06-D3(BJ)": -0.91, "ωB97M-V": -0.85}, {"member": "Y(MeCp)₃ [tris(methylcyclopentadienyl)yttrium]", "r²SCAN+rVV10": -1.09, "rev-vdW-DF2": -0.87, "optB88-vdW": -1.36, "HSE06-D3(BJ)": -1.25, "ωB97M-V": -1.3}, {"member": "ZnEt₂ [diethylzinc]", "r²SCAN+rVV10": -0.98, "rev-vdW-DF2": -0.72, "optB88-vdW": -0.98, "HSE06-D3(BJ)": -1.13, "ωB97M-V": -1.04}, {"member": "ZrCl₄ [zirconium tetrachloride]", "r²SCAN+rVV10": -2.24, "rev-vdW-DF2": -1.8, "optB88-vdW": -2.1, "HSE06-D3(BJ)": -2.46, "ωB97M-V": -2.44}, {"member": "ZrCp(NMe₂)₃ [(cyclopentadienyl)tris(dimethylamido)zirconium]", "r²SCAN+rVV10": -1.14, "rev-vdW-DF2": -0.99, "optB88-vdW": -1.44, "HSE06-D3(BJ)": -1.31, "ωB97M-V": -1.29}]}, {"quantity": "the energy of the fastest reaction's top on the layer with one molecule missing, from the reactants, in eV", "methods_and_checks": ["Plane-wave PAW DFT on slabs in the DFT code. Learned potentials proposed the structures, r²SCAN+rVV10 converged them, and any other method is a single point on those. Energies have no zero-point terms. Each member has the fastest of its searched reactions, by transition-state theory at 250 °C and 10 Pa, so the sort can change along the series. A product can fall back until its by-product leaves, or until a further step uses it up, which is assumed to take a second. An H atom that splits off an arriving molecule on a metal is assumed not to return. The layer is one packing in a small periodic cell, on an ideal slab, and a missing molecule repeats in every cell. A real layer has a range of gaps, and boundaries and dirt, and can spread aside to make room. A co-reactant can also change it, as by hydrolysing a silane's remaining ligands. So these numbers don't say whether a real film grows. No barrier in a layer has been checked against a measurement. Forty cases on layers were searched again, from another seed and with twice the effort. In r²SCAN+rVV10, 76 bound states moved by 0.06 eV on average (5% of the binding), and three were lower by 0.2 to 0.9 eV. 126 reactions' tops moved by 0.15 eV (13% of their mean distance from the gas's level): 12 were lower by 0.2 to 1.3 eV, and 14 higher by 0.2 to 1.0. So the fastest rate at 250 °C moved over a hundredfold on 17 of 75 faces. Both searches share their potentials and their rules for sites, and can miss the same path. These are calculated steps on ideal slabs, and no forecast of whether or where a film grows, even where the methods agree. A rule that we built on such steps called 22 of 50 published cases of selective deposition rightly (44%), where always saying “no selectivity” gets 25."], "members": [{"member": "GaMe₃ [trimethylgallium]", "note": "O–H* + GaMe₃ → O–GaMe₂* + CH₄.", "r²SCAN+rVV10": -0.77, "rev-vdW-DF2": -0.51, "optB88-vdW": -0.74, "HSE06-D3(BJ)": -0.77, "ωB97M-V": -0.6}, {"member": "Hf(MeCp)₂Me(OMe) [methoxo(methyl)bis(methylcyclopentadienyl)hafnium]", "note": "O–H* + Hf(MeCp)₂Me(OMe) → O–Hf(MeCp)₂(OMe)* + CH₄. Somewhere on its path other bonds changed too, or an inhibitor was pushed up.", "r²SCAN+rVV10": 0.43, "rev-vdW-DF2": 0.65, "optB88-vdW": 0.14, "HSE06-D3(BJ)": 0.28, "ωB97M-V": 0.46}, {"member": "Hf(MeCp)₂Me₂ [dimethylbis(methylcyclopentadienyl)hafnium]", "note": "O–H* + Hf(MeCp)₂Me₂ → O–Hf(MeCp)₂Me* + CH₄. Somewhere on its path other bonds changed too, or an inhibitor was pushed up.", "r²SCAN+rVV10": 0.36, "rev-vdW-DF2": 0.6, "optB88-vdW": 0.13, "HSE06-D3(BJ)": 0.23, "ωB97M-V": 0.23}, {"member": "Hf(NEtMe)₄ [tetrakis(ethylmethylamido)hafnium]", "note": "O–H* + Hf(NEtMe)₄ → O–Hf(NEtMe)₃* + HNEtMe.", "r²SCAN+rVV10": -0.68, "rev-vdW-DF2": -0.12, "optB88-vdW": -0.76, "HSE06-D3(BJ)": -0.74, "ωB97M-V": -0.9}, {"member": "Hf(NMe₂)₄ [tetrakis(dimethylamido)hafnium]", "note": "O–H* + Hf(NMe₂)₄ → O–Hf(NMe₂)₃* + HNMe₂. Its top is a constrained structure, and no saddle.", "r²SCAN+rVV10": -1.21, "rev-vdW-DF2": -0.62, "optB88-vdW": -1.1, "HSE06-D3(BJ)": -1.22, "ωB97M-V": -1.36}, {"member": "Hf(NO₃)₄ [tetrakis(nitrato)hafnium]", "note": "O–H* + Hf(NO₃)₄ → O–Hf(NO₃)₃* + HNO₃. Its top is a constrained structure, and no saddle. The path was still rising at its top, so the true one may be higher, unless that rise was only the springs' strain.", "r²SCAN+rVV10": -0.93, "rev-vdW-DF2": -0.39, "optB88-vdW": -0.84, "HSE06-D3(BJ)": -0.65, "ωB97M-V": -0.89}, {"member": "Hf(OiPr)₄ [tetraisopropoxohafnium]", "note": "O–[C₃H₉Si]* + Hf(OiPr)₄ → O–Hf(OiPr)₃* + [C₃H₉Si]OiPr, where the inhibitor's group is in square brackets. It's taken to have no barrier, which DFT didn't test."}, {"member": "Hf(OtBu)₄ [tetrakis(tert-butoxo)hafnium]", "note": "O–H* + Hf(OtBu)₄ → O–Hf(OtBu)₃* + tBuOH. Somewhere on its path other bonds changed too, or an inhibitor was pushed up.", "r²SCAN+rVV10": 0.26, "rev-vdW-DF2": 0.55, "optB88-vdW": -0.14, "HSE06-D3(BJ)": 0.17, "ωB97M-V": 0.12}, {"member": "HfCl₄ [hafnium tetrachloride]", "note": "O–H* + HfCl₄ → O–HfCl₃* + HCl. Its top is a constrained structure, and no saddle. Somewhere on its path other bonds changed too, or an inhibitor was pushed up. Its products apart lie higher still.", "r²SCAN+rVV10": -0.97, "rev-vdW-DF2": -0.76, "optB88-vdW": -1.02, "HSE06-D3(BJ)": -1.2, "ωB97M-V": -0.92}, {"member": "HfCp(NMe₂)₃ [(cyclopentadienyl)tris(dimethylamido)hafnium]", "note": "O–H* + HfCp(NMe₂)₃ → O–Hf(C₅H₅)(NMe₂)₂* + HNMe₂. Somewhere on its path other bonds changed too, or an inhibitor was pushed up.", "r²SCAN+rVV10": -0.5, "rev-vdW-DF2": -0.27, "optB88-vdW": -0.73, "HSE06-D3(BJ)": -0.64, "ωB97M-V": -0.62}, {"member": "HfCp(OMe)₃ [(cyclopentadienyl)trimethoxohafnium]", "note": "O–H* + HfCp(OMe)₃ → O–Hf(C₅H₅)(OMe)₂* + MeOH. Somewhere on its path other bonds changed too, or an inhibitor was pushed up.", "r²SCAN+rVV10": -0.77, "rev-vdW-DF2": -0.38, "optB88-vdW": -0.79, "HSE06-D3(BJ)": -0.84, "ωB97M-V": -0.77}, {"member": "HfCpCl₃ [trichloro(cyclopentadienyl)hafnium]", "note": "O–H* + HfCpCl₃ → O–Hf(C₅H₅)Cl₂* + HCl. Somewhere on its path other bonds changed too, or an inhibitor was pushed up.", "r²SCAN+rVV10": -0.05, "rev-vdW-DF2": 0.11, "optB88-vdW": -0.2, "HSE06-D3(BJ)": -0.31, "ωB97M-V": -0.06}, {"member": "HfCp₂Cl₂ [dichlorobis(cyclopentadienyl)hafnium]", "note": "O–H* + HfCp₂Cl₂ → O–Hf(C₅H₅)₂Cl* + HCl. Its top is a constrained structure, and no saddle.", "r²SCAN+rVV10": 0.42, "rev-vdW-DF2": 0.7, "optB88-vdW": 0.3, "HSE06-D3(BJ)": 0.23, "ωB97M-V": 0.28}, {"member": "HfCp₂Me₂ [bis(cyclopentadienyl)dimethylhafnium]", "note": "O–H* + HfCp₂Me₂ → O–Hf(C₅H₅)₂Me* + CH₄.", "r²SCAN+rVV10": 0.18, "optB88-vdW": -0.03, "HSE06-D3(BJ)": -0.01, "ωB97M-V": 0.21}, {"member": "HfI₄ [hafnium tetraiodide]", "note": "O–H* + HfI₄ → O–HfI₃* + HI. Its top is a constrained structure, and no saddle. Somewhere on its path other bonds changed too, or an inhibitor was pushed up.", "r²SCAN+rVV10": -0.59, "rev-vdW-DF2": -0.37, "optB88-vdW": -0.68, "HSE06-D3(BJ)": -1.12, "ωB97M-V": -0.73}, {"member": "InCp [(cyclopentadienyl)indium]", "note": "O–H* + InCp → O–In* + CpH.", "r²SCAN+rVV10": 0.04, "rev-vdW-DF2": 0.13, "optB88-vdW": -0.12, "HSE06-D3(BJ)": -0.01, "ωB97M-V": 0.22}, {"member": "InMe₃ [trimethylindium]", "note": "O–H* + InMe₃ → O–InMe₂* + CH₄.", "r²SCAN+rVV10": -0.38, "rev-vdW-DF2": -0.11, "optB88-vdW": -0.39, "HSE06-D3(BJ)": -0.4, "ωB97M-V": -0.26}, {"member": "LaCp₃ [tris(cyclopentadienyl)lanthanum]", "note": "O–H* + LaCp₃ → O–La(C₅H₅)₂* + CpH.", "r²SCAN+rVV10": -0.19, "rev-vdW-DF2": 0.01, "optB88-vdW": -0.48, "HSE06-D3(BJ)": -0.31, "ωB97M-V": -0.22}, {"member": "MoO₂Cl₂ [dichlorodioxomolybdenum]", "note": "O–H* + MoO₂Cl₂ → O–MoO₂Cl* + HCl.", "r²SCAN+rVV10": -0.85, "rev-vdW-DF2": -0.54, "optB88-vdW": -0.78, "HSE06-D3(BJ)": -1.02}, {"member": "Ru(EtCp)₂ [bis(ethylcyclopentadienyl)ruthenium]", "note": "O–H* + Ru(EtCp)₂ → O–Ru(EtCp)* + EtCpH. Its top is a constrained structure, and no saddle.", "r²SCAN+rVV10": 1.36, "optB88-vdW": 1.03, "HSE06-D3(BJ)": 1.46, "ωB97M-V": 1.53}, {"member": "Ru(tmm)(CO)₃ [tricarbonyl(trimethylenemethane)ruthenium]", "note": "Ru(tmm)(CO)₃ → Ru(tmm)(CO)₂* + CO.", "r²SCAN+rVV10": 1.08, "rev-vdW-DF2": 1.35, "optB88-vdW": 0.95, "HSE06-D3(BJ)": 1.07, "ωB97M-V": 0.9}, {"member": "Y(MeCp)₃ [tris(methylcyclopentadienyl)yttrium]", "note": "O–H* + Y(MeCp)₃ → O–Y(MeCp)₂* + MeCpH. Somewhere on its path other bonds changed too, or an inhibitor was pushed up.", "r²SCAN+rVV10": 0.27, "rev-vdW-DF2": 0.42, "optB88-vdW": -0.13, "HSE06-D3(BJ)": 0.12}, {"member": "ZnEt₂ [diethylzinc]", "note": "O–H* + ZnEt₂ → O–ZnEt* + C₂H₆.", "r²SCAN+rVV10": -0.71, "rev-vdW-DF2": -0.41, "optB88-vdW": -0.66, "HSE06-D3(BJ)": -0.77, "ωB97M-V": -0.56}, {"member": "ZrCl₄ [zirconium tetrachloride]", "note": "O–H* + ZrCl₄ → O–ZrCl₃* + HCl. Somewhere on its path other bonds changed too, or an inhibitor was pushed up.", "r²SCAN+rVV10": -1.36, "rev-vdW-DF2": -1.07, "optB88-vdW": -1.31, "HSE06-D3(BJ)": -1.65, "ωB97M-V": -1.39}, {"member": "ZrCp(NMe₂)₃ [(cyclopentadienyl)tris(dimethylamido)zirconium]", "note": "O–H* + ZrCp(NMe₂)₃ → O–Zr(C₅H₅)(NMe₂)₂* + HNMe₂.", "r²SCAN+rVV10": -0.55, "rev-vdW-DF2": -0.19, "optB88-vdW": -0.68, "HSE06-D3(BJ)": -0.67, "ωB97M-V": -0.74}]}]}